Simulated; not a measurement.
{"series": "Selective deposition: each precursor on a layer of AcOH [acetic acid] on amorphous MoO₃ with 4.1 OH per nm² (a model of molybdenum's native oxide)", "what_changes": "the precursor", "about": "These values are gathered from the members' own records, and the series may have further members that aren't given here. A pair of members is compared in the methods that have both. The methods disagree on it if two put it in opposite orders, each by more than any stated margin, and it's otherwise too close to tell if one is within that margin. Signs are counted likewise. A percentage is null where the mean size is within the margin. Agreement between methods doesn't show that they're right.", "quantities": [{"quantity": "the whole precursor's adsorption energy on the full layer, in eV", "methods_and_checks": ["Plane-wave PAW DFT on slabs in the DFT code. Learned potentials proposed the structures, r²SCAN+rVV10 converged them, and any other method is a single point on those. Energies have no zero-point terms. Each member has the fastest of its searched reactions, by transition-state theory at 250 °C and 10 Pa, so the sort can change along the series. A product can fall back until its by-product leaves, or until a further step uses it up, which is assumed to take a second. An H atom that splits off an arriving molecule on a metal is assumed not to return. The layer is one packing in a small periodic cell, on an ideal slab, and a missing molecule repeats in every cell. A real layer has a range of gaps, and boundaries and dirt, and can spread aside to make room. A co-reactant can also change it, as by hydrolysing a silane's remaining ligands. So these numbers don't say whether a real film grows. No barrier in a layer has been checked against a measurement. Forty cases on layers were searched again, from another seed and with twice the effort. In r²SCAN+rVV10, 76 bound states moved by 0.06 eV on average (5% of the binding), and three were lower by 0.2 to 0.9 eV. 126 reactions' tops moved by 0.15 eV (13% of their mean distance from the gas's level): 12 were lower by 0.2 to 1.3 eV, and 14 higher by 0.2 to 1.0. So the fastest rate at 250 °C moved over a hundredfold on 17 of 75 faces. Both searches share their potentials and their rules for sites, and can miss the same path. These are calculated steps on ideal slabs, and no forecast of whether or where a film grows, even where the methods agree. A rule that we built on such steps called 22 of 50 published cases of selective deposition rightly (44%), where always saying “no selectivity” gets 25."], "members": [{"member": "Hf(NMe₂)₄ [tetrakis(dimethylamido)hafnium]", "rev-vdW-DF2": -1.08, "optB88-vdW": -1.5, "HSE06-D3(BJ)": -1.63}, {"member": "HfCl₄ [hafnium tetrachloride]", "r²SCAN+rVV10": -1.41, "rev-vdW-DF2": -1.02, "optB88-vdW": -1.25, "HSE06-D3(BJ)": -1.05, "ωB97M-V": -1.3}, {"member": "MoCl₅ [molybdenum pentachloride]", "r²SCAN+rVV10": -1.07, "rev-vdW-DF2": -0.98, "optB88-vdW": -1.2, "HSE06-D3(BJ)": -0.94}, {"member": "MoO₂Cl₂ [dichlorodioxomolybdenum]", "r²SCAN+rVV10": -0.77, "rev-vdW-DF2": -0.6, "optB88-vdW": -0.8, "HSE06-D3(BJ)": -0.76, "ωB97M-V": -0.75}, {"member": "Ru(EtCp)₂ [bis(ethylcyclopentadienyl)ruthenium]", "r²SCAN+rVV10": -0.7, "rev-vdW-DF2": -0.63, "optB88-vdW": -0.95, "HSE06-D3(BJ)": -0.75}, {"member": "Ru(tmm)(CO)₃ [tricarbonyl(trimethylenemethane)ruthenium]", "r²SCAN+rVV10": -0.61, "rev-vdW-DF2": -0.46, "optB88-vdW": -0.75, "HSE06-D3(BJ)": -0.59}]}, {"quantity": "the energy of the fastest reaction's top on the full layer, from the reactants, in eV"}, {"quantity": "the whole precursor's adsorption energy on the layer with one molecule missing, in eV", "methods_and_checks": ["Plane-wave PAW DFT on slabs in the DFT code. Learned potentials proposed the structures, r²SCAN+rVV10 converged them, and any other method is a single point on those. Energies have no zero-point terms. Each member has the fastest of its searched reactions, by transition-state theory at 250 °C and 10 Pa, so the sort can change along the series. A product can fall back until its by-product leaves, or until a further step uses it up, which is assumed to take a second. An H atom that splits off an arriving molecule on a metal is assumed not to return. The layer is one packing in a small periodic cell, on an ideal slab, and a missing molecule repeats in every cell. A real layer has a range of gaps, and boundaries and dirt, and can spread aside to make room. A co-reactant can also change it, as by hydrolysing a silane's remaining ligands. So these numbers don't say whether a real film grows. No barrier in a layer has been checked against a measurement. Forty cases on layers were searched again, from another seed and with twice the effort. In r²SCAN+rVV10, 76 bound states moved by 0.06 eV on average (5% of the binding), and three were lower by 0.2 to 0.9 eV. 126 reactions' tops moved by 0.15 eV (13% of their mean distance from the gas's level): 12 were lower by 0.2 to 1.3 eV, and 14 higher by 0.2 to 1.0. So the fastest rate at 250 °C moved over a hundredfold on 17 of 75 faces. Both searches share their potentials and their rules for sites, and can miss the same path. These are calculated steps on ideal slabs, and no forecast of whether or where a film grows, even where the methods agree. A rule that we built on such steps called 22 of 50 published cases of selective deposition rightly (44%), where always saying “no selectivity” gets 25."], "members": [{"member": "Hf(NMe₂)₄ [tetrakis(dimethylamido)hafnium]", "r²SCAN+rVV10": -1.85, "rev-vdW-DF2": -1.33, "optB88-vdW": -1.78, "HSE06-D3(BJ)": -1.86}, {"member": "HfCl₄ [hafnium tetrachloride]", "note": "The full layer's own pose binds less well without the missing molecule.", "r²SCAN+rVV10": -1.09, "rev-vdW-DF2": -0.85, "optB88-vdW": -1.07, "HSE06-D3(BJ)": -1.19, "ωB97M-V": -1.17}, {"member": "MoCl₅ [molybdenum pentachloride]", "r²SCAN+rVV10": -0.98, "rev-vdW-DF2": -0.9, "optB88-vdW": -1.1, "HSE06-D3(BJ)": -0.87}, {"member": "MoO₂Cl₂ [dichlorodioxomolybdenum]", "r²SCAN+rVV10": -0.66, "rev-vdW-DF2": -0.5, "optB88-vdW": -0.68, "HSE06-D3(BJ)": -0.68, "ωB97M-V": -0.65}, {"member": "Ru(EtCp)₂ [bis(ethylcyclopentadienyl)ruthenium]", "r²SCAN+rVV10": -0.76, "rev-vdW-DF2": -0.66, "optB88-vdW": -1.01, "HSE06-D3(BJ)": -0.59}, {"member": "Ru(tmm)(CO)₃ [tricarbonyl(trimethylenemethane)ruthenium]", "r²SCAN+rVV10": -0.57, "rev-vdW-DF2": -0.47, "optB88-vdW": -0.71, "HSE06-D3(BJ)": -0.58}], "agreement": {"margin": 0.1, "all methods": {"on_each_member's_sign": {"agree": 6, "disagree": 0}, "on_each_pair's_order": {"agree": 9, "disagree": 0, "too_close_to_tell": 6}}, "rev-vdW-DF2 against r²SCAN+rVV10": {"on_each_member's_sign": {"agree": 6, "disagree": 0}, "on_each_pair's_order": {"agree": 12, "disagree": 0, "too_close_to_tell": 3}, "mean_difference": 0.2, "mean_absolute_difference_as_percent_of_the_mean_size": 20.3, "mean_absolute_difference_in_changes_between_members_as_percent_of_their_mean_size": 33.9}, "optB88-vdW against r²SCAN+rVV10": {"on_each_member's_sign": {"agree": 6, "disagree": 0}, "on_each_pair's_order": {"agree": 10, "disagree": 0, "too_close_to_tell": 5}, "mean_difference": -0.0733, "mean_absolute_difference_as_percent_of_the_mean_size": 10.5, "mean_absolute_difference_in_changes_between_members_as_percent_of_their_mean_size": 27.6}, "HSE06-D3(BJ) against r²SCAN+rVV10": {"on_each_member's_sign": {"agree": 6, "disagree": 0}, "on_each_pair's_order": {"agree": 12, "disagree": 0, "too_close_to_tell": 3}, "mean_difference": 0.0233, "mean_absolute_difference_as_percent_of_the_mean_size": 7.1, "mean_absolute_difference_in_changes_between_members_as_percent_of_their_mean_size": 22.0}, "ωB97M-V against r²SCAN+rVV10": {"on_each_member's_sign": {"agree": 2, "disagree": 0}, "on_each_pair's_order": {"agree": 1, "disagree": 0}, "mean_difference": -0.035, "mean_absolute_difference_as_percent_of_the_mean_size": 5.1, "mean_absolute_difference_in_changes_between_members_as_percent_of_their_mean_size": 20.9}}}, {"quantity": "the energy of the fastest reaction's top on the layer with one molecule missing, from the reactants, in eV"}]}